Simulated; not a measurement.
{"material": "Pnma PtSi(101) on Fm-3m PbS(111)", "family": "metals on semiconductors and insulators", "design": {"substrate": "PbS", "film": "PtSi", "fit": 1}, "method": "One abrupt interface between two stoichiometric slabs in vacuum, at 0 K, with the film strained to the substrate. Indices are on the axes of each space group's standard setting. Each crystal was relaxed beforehand in r²SCAN+rVV10 in VASP. The learned potential PET-MAD ranked its faces and endings, and with D3 chose the arrangement, and but for magnetic metals and some other magnets set the film's thinning and inner displacements and each slab's far face, which DFT holds as they are. r²SCAN+rVV10 in our DFT code (PAW, 480 eV, dipole correction) relaxed up to 6 Å on each side of the interface, and the same atoms of each slab alone, for up to three pairs of endings. The values are those of the pair with the highest work of separation less the cost of its two cuts, which is the potential's less what the bare slabs gain in DFT. Band edges are those of the unstrained bulk crystals in HSE06, plus any spin–orbit shift, lined up by the atoms' potentials in each slab's middle, and followed to the interface along any field there. The spin–orbit shifts of PbS are HSE06's own, on that build. They're how far the whole zone's edges move, against the mean potential, when the coupling is turned on.", "check_against_measurements": {"summary": "The barriers were compared with published measurements on 249 pairs, whatever face was measured and with a pair's two barriers related by its measured gap, and were 0.45 eV off for electrons and 0.53 for holes (root mean square), with the largest misses on wide gaps. Their differences between two substrates under one metal beat predicting none, though for electrons only narrowly without the gaps of over 5 eV, but those between two metals on one substrate didn't: they were 0.44 eV off against 0.38, though 70% of those measured at 0.2 eV or more had the right sign. The works were compared with those of 62 pairs, mostly from liquid drops on ceramics or glass and then raised by 28% (the median by which the solid metals' calculated surface energies exceed their liquids' measured surface tensions), and were 0.76 J/m² too high on average, most of all on nitrides, SiC and diamond, and their differences were worse than predicting none (1.04 against 0.54 J/m²). The dipole is unchecked. Where two metals' barriers were calculated to differ by 0.65 eV or more, the measured difference was typically a third of that, so a ranking of metals is the calculation's, and may not hold in real contacts. The 25 electron barriers that were calculated at 0.6 eV or less, with 1.5 eV or more for holes, were 0.5 eV too low on average. About a fifth of the library was added after this comparison: most of its magnets, ordered alloys and semimetals, every crystal of over 24 atoms, and those with Pr, Nd or a noble gas. Eleven electron barriers with those metals, seven of them Cr's, were then 0.77 eV off, or 0.43 without Cr on BN, which was 2.2 eV too low. Three more were stopped unfinished.", "properties": {"electron barrier": {"bar": "missed, with an error in a change of substrate of 0.63 eV, against a bar of 0.40 and 1.31 for predicting no change", "least_change_taken_as_resolved": "0.65 eV"}, "hole barrier": {"bar": "missed, with an error in a change of substrate of 0.80 eV, against a bar of 0.40 and 1.71 for predicting no change", "least_change_taken_as_resolved": "0.8 eV"}}, "failed": {"a barrier's change between two metals on one substrate": "an error of 0.44 eV, against a bar of 0.40 and 0.38 for predicting no change", "work of separation": "an error in a change of 1.04 J/m², against a bar of 0.45 and 0.54 for predicting no change"}}, "known_limit": "Against measurements of liquid metals on crystals with a gap, this method's works of separation did worse than predicting no change. They are those of ideal, clean faces, and can be many times the measured ones, above all on diamond, SiC and nitrides. Our DFT code often warns that a k-mesh, which is shifted off Γ, lacks the crystal's symmetry. For 107 bulk crystals with that warning, the HSE06 gaps were within 0.1 eV of VASP's. Its effect on the slabs is untested.", "warnings": ["Nothing tests how far the two crystals would react in time, or whether this interface could be grown. Other faces, endings or oxygen contents can give very different values."], "caution": "Some of these results are doubtful; see the notes after them.", "substrate": {"formula": "PbS", "space_group": "Fm-3m", "lattice_lengths_A": [5.944, 5.944, 5.944], "face": "(111)", "cells_in_the_ending": 2, "outer_planes_before_relaxing": "Pb, S₂ at 1.7 Å", "on_the_relaxed_bare_face": "each element's outermost atom lies at a depth of 0.0 Å for Pb and 1.3 Å for S", "hse06_gap_eV": 0.3, "r2scan_rvv10_gap_without_spin_orbit_coupling_eV": 0.59, "spin_orbit_coupling_included": true, "bare_ionisation_energy_eV": 4.01, "bare_electron_affinity_eV": 3.71}, "film": {"formula": "PtSi", "space_group": "Pnma", "lattice_lengths_A": [5.611, 3.606, 5.932], "face": "(101)", "cells_in_the_ending": 1, "outer_planes_before_relaxing": "Pt₂Si, Si at 0.9 Å, Si at 1.7 Å, Pt₂Si at 2.5 Å", "on_the_relaxed_bare_face": "each element's outermost atom lies at a depth of 0.0 Å for Si and 0.1 Å for Pt", "note": "The lattice lengths are the unstrained crystal's, and the bare levels the strained film's.", "bare_work_function_eV": 5.08}, "fit": "2 cells of PtSi(101) on 4 of PbS(111), with [010] along [1-21], in 61.2 Å² and 104 atoms; the film is strained by +3.0% and +0.9% in the plane and −1.4% along its normal", "values": {"electron_barrier_eV": null, "hole_barrier_eV": null, "work_of_separation_J_per_m2": 0.74, "shortest_distance_across_A": 2.43, "interface_dipole_eV": null}, "standard_errors": {"electron_barrier_eV": null, "hole_barrier_eV": null, "interface_dipole_eV": null}, "definitions": {"electron_barrier_eV": "The substrate's conduction edge less the Fermi level.", "hole_barrier_eV": "The Fermi level less the substrate's valence edge.", "work_of_separation_J_per_m2": "The energy to part the interface into two relaxed slabs, with the film still strained.", "shortest_distance_across_A": "The shortest distance between an atom of the substrate and one of the film.", "interface_dipole_eV": "How far joining raises the film's levels against the substrate's, from where a common vacuum level puts them.", "standard_errors": "Rough allowances for tied endings, a field in a slab, charge in r²SCAN's bands or a semimetal's gap on the k-mesh. They aren't statistical, and leave out the method's own error."}, "search": ["the learned potential PET-MAD, with D3's dispersion, relaxed 32 placings, and has a work of separation of 0.70 J/m² for this one", "PbS(111) is made neutral by a partly filled outer plane, and ends, before relaxing and in 2 cells of its face, in Pb, S₂ at 1.7 Å", "PtSi ends, before relaxing and in one cell of its face, in Pt₂Si, Si at 0.9 Å, Si at 1.7 Å, Pt₂Si at 2.5 Å"], "other_endings": [], "bonding": "shortest distance across 2.43 Å (Pt–S, the film's atom first); contacts within 1.17 times their covalent radii and 0.7 Å of both atoms' shortest: Pt–S 1.6 per nm² at 2.43 Å, Pt–Pb 3.3 per nm² at 2.70–2.71 Å", "structure": {"cell_A": [[0.0, 7.28, 0.0], [-8.407, 0.0, 0.0], [0.0, 0.0, 50.4]], "symbols": "Pb S S Pb Pb S S Pb Pb S S Pb Pb S S Pb Pb S S Pb Pb S S Pb Pb S S Pb Pb S S Pb Pb S S Pb Pb S S Pb Pb S S Pb Pb S S Pb Pb S S Pb Pb S S Pb Pt Pt Si Si Si Si Pt Pt Pt Pt Si Si Si Si Pt Pt Pt Pt Si Si Si Si Pt Pt Pt Pt Si Si Si Si Pt Pt Pt Pt Si Si Si Si Pt Pt Pt Pt Si Si Si Si Pt Pt", "substrate_atoms": 56, "positions_from_the_learned_potential_A": [[-2.1, 6.24, 7.11], [-4.2, 5.03, 8.42], [-2.11, 1.09, 8.63], [-4.21, 0.05, 10.26], [-2.1, 3.64, 10.27], [-2.1, 5.99, 12.03], [-4.2, 2.51, 11.94], [-2.1, 1.21, 13.72], [-4.2, 4.85, 13.72], [-4.2, 0.0, 15.43], [-2.1, 3.64, 15.43], [-4.2, 2.43, 17.15], [-2.1, 6.07, 17.15], [-2.1, 1.21, 18.87], [-4.2, 4.85, 18.87], [-2.1, 3.64, 20.58], [-4.2, 0.0, 20.58], [-4.2, 2.43, 22.3], [-2.1, 6.07, 22.3], [-4.2, 4.85, 24.01], [-2.1, 1.21, 24.01], [-2.1, 3.72, 25.65], [-4.21, 7.21, 25.73], [-2.11, 6.1, 27.43], [-4.25, 2.38, 27.48], [-4.2, 4.73, 29.2], [-2.1, 1.26, 29.06], [-2.07, 3.53, 30.36], [-6.3, 6.24, 7.11], [-8.41, 5.03, 8.42], [-6.31, 1.09, 8.63], [-0.0, 0.05, 10.26], [-6.3, 3.64, 10.27], [-6.31, 5.99, 12.03], [-8.41, 2.51, 11.94], [-6.3, 1.21, 13.72], [-8.41, 4.85, 13.72], [0.0, 0.0, 15.43], [-6.3, 3.64, 15.43], [0.0, 2.43, 17.15], [-6.3, 6.07, 17.15], [-6.3, 1.21, 18.87], [-8.41, 4.85, 18.87], [-6.3, 3.64, 20.58], [0.0, 0.0, 20.58], [0.0, 2.43, 22.3], [-6.3, 6.07, 22.3], [0.0, 4.85, 24.01], [-6.3, 1.21, 24.01], [-6.3, 3.68, 25.64], [-8.4, 7.21, 25.75], [-6.31, 6.18, 27.54], [-8.36, 2.37, 27.45], [-0.01, 4.78, 29.14], [-6.31, 1.3, 29.06], [-6.37, 3.68, 30.7], [-5.48, 5.48, 43.21], [-1.38, 3.66, 43.17], [-3.87, 3.66, 43.29], [-7.36, 3.66, 42.69], [-1.05, 5.48, 41.79], [-4.61, 5.48, 41.07], [-7.12, 5.48, 40.88], [-3.0, 3.67, 40.83], [-1.15, 5.49, 39.36], [-5.41, 3.66, 39.31], [-7.87, 3.66, 39.21], [-2.97, 3.68, 38.49], [-5.08, 5.47, 37.74], [-0.18, 5.49, 37.02], [-2.64, 5.5, 36.91], [-6.9, 3.66, 36.87], [-5.07, 5.51, 35.4], [-0.92, 3.68, 35.34], [-3.45, 3.67, 35.17], [-6.97, 3.66, 34.47], [-0.64, 5.51, 33.53], [-4.15, 5.51, 33.0], [-6.61, 5.44, 33.02], [-2.51, 3.67, 33.02], [-5.48, 1.84, 43.21], [-1.38, 0.02, 43.17], [-3.87, 0.02, 43.29], [-7.36, 0.02, 42.69], [-1.05, 1.84, 41.79], [-4.61, 1.84, 41.07], [-7.12, 1.84, 40.88], [-3.0, 0.02, 40.83], [-1.15, 1.85, 39.36], [-5.41, 0.02, 39.31], [-7.87, 0.02, 39.21], [-2.97, 0.04, 38.49], [-5.08, 1.83, 37.74], [-0.18, 1.85, 37.03], [-2.64, 1.86, 36.91], [-6.9, 0.03, 36.87], [-5.07, 1.82, 35.39], [-0.89, 0.04, 35.34], [-3.41, 0.02, 35.19], [-6.93, 0.03, 34.42], [-0.65, 1.84, 33.54], [-4.14, 1.8, 33.02], [-6.63, 1.89, 33.0], [-2.53, 0.01, 33.05]], "relaxed_positions_A": [[-2.1, 6.24, 7.11], [-4.2, 5.03, 8.42], [-2.11, 1.09, 8.63], [-4.21, 0.05, 10.26], [-2.1, 3.64, 10.27], [-2.1, 5.99, 12.03], [-4.2, 2.51, 11.94], [-2.1, 1.21, 13.72], [-4.2, 4.85, 13.72], [-4.2, 0.0, 15.43], [-2.1, 3.64, 15.43], [-4.2, 2.43, 17.15], [-2.1, 6.07, 17.15], [-2.1, 1.21, 18.87], [-4.2, 4.85, 18.87], [-2.1, 3.64, 20.58], [-4.2, 0.0, 20.58], [-4.2, 2.43, 22.3], [-2.1, 6.07, 22.3], [-4.2, 4.85, 24.01], [-2.1, 1.21, 24.01], [-2.1, 3.47, 25.92], [-4.22, 7.27, 25.61], [-2.14, 6.13, 27.41], [-4.19, 2.38, 27.56], [-4.09, 4.78, 29.06], [-2.12, 1.26, 29.02], [-2.0, 3.6, 30.4], [-6.3, 6.24, 7.11], [-8.41, 5.03, 8.42], [-6.31, 1.09, 8.63], [-0.0, 0.05, 10.26], [-6.3, 3.64, 10.27], [-6.31, 5.99, 12.03], [-8.41, 2.51, 11.94], [-6.3, 1.21, 13.72], [-8.41, 4.85, 13.72], [0.0, 0.0, 15.43], [-6.3, 3.64, 15.43], [0.0, 2.43, 17.15], [-6.3, 6.07, 17.15], [-6.3, 1.21, 18.87], [-8.41, 4.85, 18.87], [-6.3, 3.64, 20.58], [0.0, 0.0, 20.58], [0.0, 2.43, 22.3], [-6.3, 6.07, 22.3], [0.0, 4.85, 24.01], [-6.3, 1.21, 24.01], [-6.31, 3.84, 25.73], [-8.37, 7.25, 25.67], [-6.32, 6.08, 27.3], [-8.4, 2.35, 27.62], [-0.05, 4.91, 28.89], [-6.66, 1.75, 30.51], [-6.37, 4.29, 30.69], [-5.55, 5.42, 43.22], [-1.45, 3.6, 43.18], [-3.94, 3.6, 43.3], [-7.43, 3.6, 42.7], [-1.12, 5.42, 41.79], [-4.68, 5.43, 41.08], [-7.19, 5.43, 40.89], [-3.07, 3.61, 40.84], [-1.22, 5.43, 39.37], [-5.48, 3.6, 39.32], [-7.94, 3.6, 39.21], [-3.04, 3.62, 38.5], [-5.15, 5.42, 37.75], [-0.2, 5.41, 37.04], [-2.65, 5.44, 36.94], [-6.94, 3.58, 36.84], [-5.06, 5.44, 35.43], [-0.99, 3.62, 35.33], [-3.47, 3.6, 35.22], [-7.02, 3.5, 34.41], [-0.64, 5.45, 33.61], [-4.12, 5.37, 33.07], [-6.6, 5.42, 33.14], [-2.58, 3.5, 33.04], [-5.55, 1.78, 43.22], [-1.45, -0.04, 43.18], [-3.94, -0.04, 43.3], [-7.43, -0.04, 42.7], [-1.12, 1.78, 41.79], [-4.68, 1.79, 41.08], [-7.19, 1.79, 40.89], [-3.07, -0.03, 40.84], [-1.22, 1.79, 39.37], [-5.48, -0.04, 39.32], [-7.94, -0.04, 39.21], [-3.04, -0.02, 38.5], [-5.15, 1.78, 37.75], [-0.22, 1.79, 37.05], [-2.7, 1.8, 36.92], [-6.93, -0.04, 36.88], [-5.12, 1.77, 35.38], [-0.98, 0.01, 35.39], [-3.44, -0.03, 35.21], [-7.03, -0.0, 34.48], [-0.65, 1.76, 33.58], [-4.12, 1.67, 33.01], [-6.55, 1.7, 32.94], [-2.55, -0.13, 33.05]], "largest_force_eV_per_A": 0.071}, "notes_on_the_results": {"warnings": ["PbS's bare levels, and so the dipole, are those of its partly filled plane, and may be far from a real surface's. So may the line-up, where the crystals hardly bond.", "Spin–orbit coupling may close or invert PbS's gap, so its edges may be out by a few tenths of an eV.", "The joined cell has rearranged, moving an atom of S in PbS by 1.5 Å, and another search could end elsewhere.", "The crystals have begun to react or mix, and the values include that. These atoms have lost at least half of their shortest bonds to their own crystal, and are bonded to the other: 1 S of PbS (from Pb to Pt).", "The comparison with measurements had no search of the whole zone, and took every spin–orbit shift from r²SCAN, so it doesn't test how the edges of PbS are found here."], "why_null": "Values of electron_barrier_eV, hole_barrier_eV and interface_dipole_eV that aren't known to be sound are left out."}, "run_times": ["structure search with the learned potential PET-MAD and D3 (104 atoms): 185 s on 16 vCPUs (AMD EPYC).", "r²SCAN+rVV10 potentials and edges of a bulk crystal in our DFT code (2 atoms): 5 s on 16 vCPUs (AMD EPYC).", "HSE06 band edges of a bulk crystal in our DFT code (2 atoms): 8 s on 16 vCPUs (AMD EPYC).", "r²SCAN+rVV10 relaxation of a slab in our DFT code, 3 runs (48 to 104 atoms): 59 to 671 s each on 16 vCPUs (Intel Xeon).", "r²SCAN+rVV10 single point of a slab in our DFT code, 3 runs (48 to 104 atoms): 48 to 585 s each on 16 vCPUs (Intel Xeon).", "HSE06 band edges of PbS, at listed points and over the zone, in our DFT code (2 atoms): 9 s on 16 vCPUs (AMD EPYC).", "HSE06 band edges of PbS over the zone, without and with spin–orbit coupling, each started from r²SCAN, in our DFT code (2 atoms): 54 s on 16 vCPUs (Intel Xeon)."]}